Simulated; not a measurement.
{"formula": "Mg3Ga2Al3", "space_group": "P6_3/mmc", "property": "orbital make-up of the electronic states", "method": {"name": "r²SCAN, with Löwdin's projections of the states", "program": "our DFT code", "known_error": "In our tests on 61 crystals, our DFT code and VASP agreed within 0.05 eV on a centre and 1 point on a share nine times in ten, but another choice of orbitals often changes a share by 10 to 60% of itself, and typically moves a centre by 0.1 eV, or by 0.3 for an early metal's d and 0.7 for a metal's p."}, "notes": ["Our DFT code projects the states on free atoms' orbitals, made orthogonal by Löwdin's method, and our own script averages over energy, so counts and shares are approximate.", "A shell's centre is the mean energy of the middle 80% of its filled states, over all its element's atoms, and its marks are the means around their 10% and 90% points. Its count includes its share of the bonds, so a formally empty shell has one too.", "Energies are from the Fermi level, and states are counted down to −17 eV. A shell may have gaps between its marks, so its centre is a mean and needn't be a level. Weight in a distant band can pull a mark far out, and the centre too.", "Densities of states are of both spins, and are converged to about 5%, except beside narrow peaks and in dips. Those at the Fermi level are averaged over about 0.1 eV, so beside a steep edge they take in its tail.", "The rest of the states lies in shells that aren't named, such as most elements' outer s, or in no orbital, as between the atoms. Most metals' empty p shells aren't projected on, so their neighbours' counts and shares take in part of that weight."], "values": {"filled_shells": {"Ga 4s": {"electrons_per_atom": 1.4, "centre_eV": -5.79, "lower_mark_eV": -9.4, "upper_mark_eV": -1.5}, "Ga 4p": {"electrons_per_atom": 2.8, "centre_eV": -2.9, "lower_mark_eV": -6.6, "upper_mark_eV": -0.6}, "Al 3p": {"electrons_per_atom": 2.5, "centre_eV": -4.06, "lower_mark_eV": -8.2, "upper_mark_eV": -0.9}}, "states_at_the_fermi_level_per_eV_per_atom": 0.23, "mean_states_per_eV_per_atom_in_ranges_from_the_fermi_level": {"−1.5 to 0 eV": 0.36, "−0.3 to 0 eV": 0.29, "0 to 0.3 eV": 0.26, "0 to 1.5 eV": 0.36}, "shares_at_the_fermi_level_percent": {"Al 3p": 31, "Ga 4p": 28, "Ga 4s": 5, "the rest": 36}, "states_at_the_fermi_level_per_eV_per_atom_of_its_element": {"Ga 4s": 0.05, "Ga 4p": 0.26, "Al 3p": 0.19}}, "structure": {"cell": {"a": 5.324, "c": 12.564}, "sites": [["Mg", "2a", 0, 0, 0], ["Mg", "4f", "1/3", "2/3", 0.1302], ["Ga", "4f", "1/3", "2/3", 0.58], ["Al", "6h", 0.8368, 0.6736, 0.25]], "relaxed_in": "r²SCAN", "starting_structure": "a guess, made by putting other elements into another crystal's structure, and relaxing or resizing it with learned potentials"}, "ground_state": {"method": "r²SCAN", "program": "our DFT code", "energy_above_hull_meV_per_atom": 81, "magnetic_order": "none"}, "notes_on_the_results": {"notes": ["Within 1.5 eV of the Fermi level the density of states, per eV and atom and averaged over about 0.1 eV, is highest (0.48) at the lower end of that range. Within 1.5 eV of the Fermi level it is lowest (0.23) at the Fermi level."]}, "run_times": {"this_property": ["Our DFT code, r²SCAN single point with density of states (16 atoms, 192 k-points, 1,176-point k-mesh for the density of states): 19 s on 16 vCPUs (AMD EPYC)."]}}